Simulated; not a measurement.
{"property": "cleavage with guests", "host": "Ir", "host_structure": "fcc", "plane": "(1 1 1)", "guest": "Ta on Ir sites", "coverage": "3.91 per nm², which is 1 in 4 of the plane's own cells", "series": ["The cleavage of fcc Ir on (1 1 1), with guests on Ir sites, 1 in 4 cells", "The cleavage of fcc Ir on (1 1 1), with Ta on Ir sites"], "definition": "The guests lie in an ordered sheet at the cut. The work of separation is the energy to part the crystal at a cut, per unit area, and so is the sum of the two new faces' energies. The rigid one moves the two sides apart with no atom relaxed, and the traction is its slope with the opening. The relaxed work's change for each guest is the guest's energy on the new face less that in the crystal, which is the segregation energy in Rice and Wang's theory of embrittlement. A negative one weakens the crystal. The number of guests is fixed, as in a fast fracture, and every cell is neutral. The relaxed work takes them from their lowest form in the crystal to their lowest on a face, and the rigid one parts the crystal as it has relaxed around them. The rigid values are those of one cut. The cut one layer further along, or one that leaves the guests on the other half, can be weaker. Other defects of the same atoms in the crystal, such as an interstitial guest beside a vacancy, weren't searched, and may be lower. The z axis is the plane's normal, so a slab's upper face is (1 1 1).", "method": "r²SCAN in VASP 6.6.1 (a patched build), on 28 sites that are 15.5 Å thick, in a cell of 5.44 × 5.44 Å at 60°, with about 12.5 Å of vacuum once they're apart. The learned potential PET-MAD ranked the plane's cuts, of which r²SCAN's lowest was taken, and searched the clean faces for a reconstruction in this cell. It then relaxed the guest from the faces' outermost Ir sites, and from each sort of Ir site in the crystal, in 22 relaxations. r²SCAN relaxed the lowest forms, and every value and structure here is DFT's. In the crystal the plane's lattice and the cell's lean were held, and its height relaxed on the coarser mesh, so the traction at no opening isn't quite zero. Moments were tried with the guest in the crystal and on a face. In the guest's relaxations, the host's own atoms were given moments only on a face whose clean form has some. Proposed forms in which a layer peels off, or a whole dense plane of a clean face slides onto other sites, were left out, since in a metastable crystal they begin another phase. The slab's middle, with 4 of its atoms, was held as in the crystal. The rest was relaxed on 25 k-points, and the energy is on 75 k-points, with Methfessel–Paxton smearing of 0.16 eV and, where its faces differ, a dipole correction. A relaxation had that only if the slab has a gap and its two vacuum levels differ by over 1 eV. The closed cell has the same points in the plane, and its cut was opened by lengthening its third vector, with fewer points along that as it opens, which can move the curve's tail by up to 3% of the work. All values are from plane waves to 600 eV and the PAW datasets Ir_sv_GW and Ta_sv_GW. Stresses were corrected for the basis's Pulay stress. Moments, parallel on each face, were tried on any d elements among the atoms that lose bonds. A magnetic state is given if it's over 4 meV lower, so where moments are just setting in, a traction can be too high by a few per cent of the peak. PBEsol, RPBE and r²SCAN+rVV10 repeated the key energies, and the traction at r²SCAN's peak, as single points on its structures, strained to their own lattices, but for r²SCAN+rVV10, which is on r²SCAN's. The other functionals had the starting moments of r²SCAN's magnetic states, and tried no others. Bader's charges are from critic2. Neighbours are listed out to 3.32 Å, or to 1.22 times the nearest one's distance if that is more, and gaps are those on the k-mesh. There is no spin–orbit coupling, zero-point motion or temperature.", "known_errors": "On the cases calculated so far, the main method missed its check against published measurements, most of them taken from abstracts or at second hand: against solutes' measured enthalpies of segregation to elements' surfaces, the sign was right in 63 of 69. The size was off by 85% (0.33 eV) at the median of 30, and typically 1.7 times the measured one, and the order was right in 87% of the pairs whose measurements differ by over 30%. In a few tests, a finer k-mesh, a thicker slab or single points in a second code, our DFT code, moved a guest's change in the relaxed work by about 0.01 eV, or under 1% of its cell's work. A harder search of 9 random cases moved none by over 0.01 eV. Those forms are included, but a face, or a guest on a site, may have a lower one too. The changes in the rigid work and the traction depend far more on the guest's form, and on how it lies to the cut: with N in AlN, two equally low forms give the first as 0.0 and −1.0 eV. ", "change_in_the_relaxed_work_eV_per_guest": {"r2SCAN": 0.36, "PBEsol": 0.31, "RPBE": 0.39, "r2SCAN+rVV10": 0.32}, "agreement_on_that_change": "The methods agree on the sign. They span 0.08 eV, or 23% of their mean size.", "change_in_the_relaxed_work_percent": {"r2SCAN": 4.4, "PBEsol": 3.6, "RPBE": 5.8, "r2SCAN+rVV10": 3.4}, "change_in_the_rigid_work_eV_per_guest": {"r2SCAN": 0.5, "PBEsol": 0.44, "RPBE": 0.52, "r2SCAN+rVV10": 0.47}, "change_in_the_peak_traction_percent": {"r2SCAN": 2.4, "PBEsol": 1.1, "RPBE": 2.3, "r2SCAN+rVV10": 2.0}, "agreement_on_the_traction's_change": "A method is within 1.5 percentage points of zero, so the sign is unsure. The methods span 1.3 percentage points, or 67% of their mean size.", "relaxed_work_of_separation_J_per_m2": {"with_guests": {"r2SCAN": 5.26, "PBEsol": 5.52, "RPBE": 4.39, "r2SCAN+rVV10": 6.1}, "clean": {"r2SCAN": 5.04, "PBEsol": 5.33, "RPBE": 4.15, "r2SCAN+rVV10": 5.9}}, "peak_traction_GPa": {"with_guests": {"r2SCAN": 43.5, "PBEsol": 45.2, "RPBE": 38.2, "r2SCAN+rVV10": 46.0}, "clean": {"r2SCAN": 42.5, "PBEsol": 44.7, "RPBE": 37.3, "r2SCAN+rVV10": 45.1}}, "cut": {"bonds_broken_in_the_cell": "12 Ir–Ir of 2.72 Å", "outermost_atoms": "4 Ir on both faces", "gap_between_its_atomic_planes_ang": 2.22}, "perfect_crystal_r2SCAN": {"space_group": "Fm-3m (225)", "conventional_cell_to_which_the_indices_refer": {"a_ang": 3.843}, "atoms": [{"element": "Ir", "neighbours_ang": "12 Ir at 2.718", "bader_charge_e": 0.0}]}, "guest_in_the_crystal_r2SCAN": {"distance_from_the_cut's_middle_ang": 1.12, "neighbours_ang": "6 Ir at 2.718, 6 Ir at 2.730", "bader_charge_e": 1.74, "expansion_along_the_normal_on_the_coarser_mesh_ang": 0.08, "that_on_the_finer_mesh_estimated_from_its_remaining_stress_ang": 0.05, "starts_on_the_coarser_mesh": [{"start": "one of the search's", "ended": "as the one given"}], "structure": {"cell_ang": [[5.435, 0.0, 0.0], [2.718, 4.707, 0.0], [-2.718, -1.569, 15.617]], "atoms_ang": ["Ir 1.359 0.785 1.118", "Ir 2.717 1.569 3.346", "Ir 4.077 2.354 5.582", "Ir 5.434 3.137 7.805", "Ir 6.794 3.923 9.974", "Ir 8.150 4.706 12.269", "Ir 2.715 3.140 1.116", "Ir 4.077 3.924 3.346", "Ir 5.434 4.708 5.580", "Ir 6.794 5.493 7.805", "Ir 8.152 6.277 10.040", "Ir 9.512 7.064 12.269", "Ir 10.871 7.845 14.501", "Ir 4.077 0.781 1.116", "Ir 5.436 1.569 3.346", "Ir 6.794 2.352 5.580", "Ir 8.155 3.137 7.805", "Ir 9.512 3.922 10.040", "Ir 10.874 4.706 12.269", "Ir 12.230 5.492 14.501", "Ir 5.438 3.140 1.116", "Ir 6.794 3.923 3.411", "Ir 8.155 4.708 5.580", "Ir 9.512 5.492 7.803", "Ir 10.872 6.277 10.040", "Ir 12.230 7.061 12.268", "Ir 13.589 7.845 14.501", "Ta 9.512 5.492 14.501"]}}, "guest_on_a_face_r2SCAN": {"face": "upper", "height_over_the_host's_outermost_atom_ang": 0.06, "neighbours_ang": "9 Ir at 2.717", "bader_charge_e": 1.62, "work_function_eV": {"upper_face": 5.32, "lower_face": 5.53}, "starts_on_the_coarser_mesh": [{"start": "one of the search's", "ended": "as the one given"}], "structure": {"cell_ang": [[5.435, 0.0, 0.0], [2.718, 4.707, 0.0], [0.0, 0.0, 25.8]], "atoms_ang": ["Ir 1.359 0.784 6.300", "Ir 2.719 1.569 8.463", "Ir 4.077 2.353 10.684", "Ir 5.436 3.138 12.907", "Ir 6.795 3.922 15.078", "Ir 8.162 4.712 17.373", "Ir 2.719 3.137 6.304", "Ir 4.077 3.921 8.463", "Ir 5.437 4.706 10.675", "Ir 6.795 5.491 12.907", "Ir 8.153 6.276 15.146", "Ir 9.513 7.051 17.373", "Ir 10.891 7.833 19.536", "Ir 4.077 0.785 6.304", "Ir 5.435 1.569 8.463", "Ir 6.795 2.354 10.675", "Ir 8.154 3.138 12.907", "Ir 9.513 3.921 15.146", "Ir 10.863 4.712 17.373", "Ir 12.230 5.514 19.536", "Ir 5.435 3.137 6.304", "Ir 6.795 3.922 8.466", "Ir 8.153 4.706 10.675", "Ir 9.513 5.491 12.907", "Ir 10.872 6.276 15.146", "Ir 12.230 7.060 17.393", "Ir 13.569 7.833 19.536", "Ta 9.513 5.491 19.595"]}}, "clean_slab_r2SCAN": {"work_function_eV": 5.52, "largest_move_from_the_crystal's_sites_ang": 0.06}, "rigid_opening_with_guests_r2SCAN": {"columns": ["opening_ang", "energy_J_per_m2", "traction_GPa"], "rows": ["0 | 0.0 | 0.76", "0.25 | 0.567 | 37.3", "0.45 | 1.399 | 43.5", "0.65 | 2.249 | 40.4", "0.9 | 3.162 | 32.3", "1.4 | 4.366 | 16.7", "2.2 | 5.128 | 4.7", "apart | 5.428 | –"]}, "rigid_opening_clean_r2SCAN": {"columns": ["opening_ang", "energy_J_per_m2", "traction_GPa"], "rows": ["0 | 0.0 | 0.13", "0.25 | 0.559 | 36.9", "0.45 | 1.374 | 42.5", "0.65 | 2.193 | 38.8", "0.9 | 3.059 | 30.3", "1.4 | 4.162 | 15.0", "2.2 | 4.844 | 4.21", "apart | 5.117 | –"]}, "run_times": ["r²SCAN relaxation of the crystal, in VASP (1 atoms): 229 s on 16 vCPUs (AMD EPYC).", "a search of cuts and their faces on the learned potential PET-MAD (7 atoms): 72 s on 16 vCPUs (Intel Xeon).", "r²SCAN relaxation of a slab, in VASP (7 atoms): 129 s on 16 vCPUs (AMD EPYC).", "r²SCAN trial of moments, in VASP (7 atoms): 237 s on 16 vCPUs (Intel Xeon).", "r²SCAN relaxation of a slab, from a shake, in VASP (7 atoms): 463 s on 16 vCPUs (Intel Xeon).", "a search of faces in a wider cell on the learned potential PET-MAD (28 atoms): 228 s on 16 vCPUs (AMD EPYC).", "r²SCAN relaxation of a slab, in VASP, 2 runs (28 atoms): 318 to 846 s each on 32 vCPUs (AMD EPYC, Intel Xeon).", "r²SCAN trial of moments, in VASP, 3 runs (28 atoms): 600 to 1,413 s each on 32 vCPUs (AMD EPYC).", "r²SCAN relaxation of a slab, from a shake, in VASP (28 atoms): 2,228 s on 32 vCPUs (AMD EPYC).", "a search of a guest's sites on the learned potential PET-MAD (28 atoms): 85 s on 16 vCPUs (AMD EPYC).", "r²SCAN single point of the closed cell, in VASP, 3 runs (28 atoms): 291 to 912 s each on 32 vCPUs (AMD EPYC).", "r²SCAN single point of a slab, in VASP, 4 runs (28 atoms): 867 to 3,095 s each on 32 vCPUs (AMD EPYC, Intel Xeon).", "r²SCAN single point of a partly opened cut, in VASP, 12 runs (28 atoms): 610 to 1,535 s each on 32 vCPUs (AMD EPYC, Intel Xeon).", "PBEsol relaxation of the crystal, in VASP (1 atoms): 30 s on 16 vCPUs (AMD EPYC).", "PBEsol single point of the closed cell, in VASP, 2 runs (28 atoms): 295 to 384 s each on 32 vCPUs (AMD EPYC).", "PBEsol single point of a slab, in VASP, 4 runs (28 atoms): 320 to 1,761 s each on 32 vCPUs (AMD EPYC, Intel Xeon).", "PBEsol single point of a partly opened cut, in VASP, 2 runs (28 atoms): 283 to 636 s each on 32 vCPUs (AMD EPYC, Intel Xeon).", "RPBE relaxation of the crystal, in VASP (1 atoms): 33 s on 16 vCPUs (AMD EPYC).", "RPBE single point of the closed cell, in VASP, 2 runs (28 atoms): 279 to 341 s each on 32 vCPUs (AMD EPYC).", "RPBE single point of a slab, in VASP, 4 runs (28 atoms): 313 to 1,674 s each on 32 vCPUs (AMD EPYC, Intel Xeon).", "RPBE single point of a partly opened cut, in VASP, 2 runs (28 atoms): 412 to 431 s each on 32 vCPUs (AMD EPYC, Intel Xeon).", "r²SCAN+rVV10 single point of the closed cell, in VASP, 2 runs (28 atoms): 389 to 875 s each on 32 vCPUs (AMD EPYC, Intel Xeon).", "r²SCAN+rVV10 single point of a slab, in VASP, 4 runs (28 atoms): 949 to 1,312 s each on 32 vCPUs (AMD EPYC, Intel Xeon).", "r²SCAN+rVV10 single point of a partly opened cut, in VASP, 2 runs (28 atoms): 768 to 936 s each on 32 vCPUs (Intel Xeon).", "r²SCAN relaxation of the crystal with its guest, in VASP (28 atoms): 671 s on 32 vCPUs (AMD EPYC)."]}